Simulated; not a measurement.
{"property": "local vibrational modes of a defect", "host": "zinc-blende GaAs", "formula": "GaAs", "defect": "N on a site of As paired with a vacancy of Ga", "symbol": "N_As–v_Ga", "charge": "-3", "space_group_of_the_host": "F-43m", "series": ["Local modes of N on a site of As paired with another defect, in zinc-blende GaAs", "Local modes of N_As–v_Ga in zinc-blende GaAs, by charge", "Local modes of N_As–v_Ga(-3) across hosts"], "method": "Every value is calculated by DFT, and not measured, in the plane-wave PAW program VASP 6.6.1, and is in the meta-GGA r²SCAN unless it's under another method's name. The cell has 64 sites, on the lattice of r²SCAN in our DFT code, with a shifted 2×2×2 k-mesh, a cutoff of 500 eV and the PAW files As_GW, Ga_d_GW and N_GW_new. Its charge has a uniform background, and its forces no correction for that. Each run began with a rough one in PBEsol, from neutral atoms, whose mismatch in charge can set off a BRMIX warning there. The form and spin that it starts from were the lowest at this charge in HSE06, in a search of many sites, shapes and spins in our DFT code, on an earlier build, in which this charge is stable for some Fermi levels. That leaves out states whose carrier spreads into the host's bands. Such a search misses a lower form in about 4% of cases. r²SCAN relaxed that start, and moved the light atom (N#1) by ±0.02 Å along three axes. The other force constants began as the perfect supercell's in r²SCAN, with guessed springs for new bonds. Those that a local mode needs were then calculated, by further moves along it, until at least 95% of it lay along calculated moves. That analysis is by our own code. To compare methods, r²SCAN, the screened hybrid HSE06 and the GGAs PBEsol and RPBE were each set to relax the defect in a cell of 64 sites with one k-point, and to move it there along the highest of those modes, up to three (only the highest of a degenerate set), allowing for a small change in their shape. All keep that one lattice. Each method's own would change its values. There is no dispersion term, spin–orbit coupling, temperature or zero-point expansion of the lattice.", "lab_check": "For modes of heavier atoms, r²SCAN passed a check against 45 measured lines in semiconductors, with none in an oxide. It found no mode for one. Its harmonic values of the rest were 2.0% off on average and 9% at worst, and its changes between defects in one host were 8% off, with the right sign in 269 of the 270 that were over 3%. HSE06 was about 2% off, and PBEsol and RPBE 3 to 4% too low. Over both H and heavier atoms, 45 isotope shifts were 4.6% off. Most of the measured lines were read in abstracts, reviews and tables, and no mode in a gap of the host's bands was among them.", "known_error": "No larger cell was tried in this host. In silicon, a cell of this size with this k-mesh mostly gave wavenumbers up to 3% lower than one of 216 sites, and another structure for H beside Pt or Ag. Harder PAW files at 950 eV changed 115 defects' modes by 0.5% on average and 7% at most. Moving every atom changed three defects' by at most 0.2%. A mode near a band's edge can count as local in one cell and not in another, and one can be missed if it's weakly localised, above all in a gap, or if it lies mostly on a displaced neighbour. Under 1,000 cm⁻¹ HSE06's values, which come from its forces, are now and then rough. ", "definitions": "A local mode here lies outside the perfect crystal's phonon bands (over 1% above their top, or in a gap and 2.5% clear of them), and has at least 30% of its kinetic energy on the light atoms and their neighbours. The defect's other atoms may have modes of their own, which are given apart, and only where they were calculated and lie over 2% above the bands. The point group is that of the atoms within about 3 Å of the defect, to 0.05 Å. Modes that it makes degenerate are given as one, at their mean, since the cell's shape and its k-points can split them, and can lower the point group too. Wavenumbers are harmonic unless they're called anharmonic, and are for each element's commonest isotope. Whether a mode shows in infrared absorption or Raman scattering isn't calculated. A light atom's force constants and own wavenumbers are with every other atom held, along its three principal axes, and aren't lines of a spectrum. Its quartiles are those of the wavenumbers among which its kinetic energy along that axis is shared once all atoms move. Inside the host's bands these are rough, since they rest mostly on the perfect crystal's force constants, and are no sharp lines. A small v is a vacancy.", "structure_in_r²SCAN": {"shape": "One N lies 0.48 Å from a 4-fold site of As, with 3 Ga at 1.93 Å. A 4-fold site of Ga is empty, 2.94 Å from the N.", "point_group": "C3v", "atoms_Å": {"N#1": "0.000 0.000 0.000", "Ga#2": "0.946 -0.946 1.385", "Ga#3": "-1.385 -0.945 -0.946", "Ga#4": "0.945 1.386 -0.945"}, "largest_force_left_eV/Å": 0.007}, "electrons_in_r²SCAN": {"net_spin_μB": 0, "least_gap_within_one_spin_at_the_k_point_eV": 1.21, "energies_of_other_net_spins_above_it_unrelaxed_with_64_sites_and_one_k_point_eV": {"2 μB": 1.4}}, "top_of_the_host's_phonon_bands_in_r²SCAN": "285 cm⁻¹, from the force constants of a perfect cell of 216 sites. Those lack the long-range field of the longest longitudinal optical waves, which may lie higher, or in a gap. Without that field a gap among the optical bands can also close, and a mode in it then isn't listed.", "local_modes": [{"r²SCAN_wavenumber_cm⁻¹": 620, "degeneracy": 2, "split_in_this_cell_into_cm⁻¹": [620, 620], "lies": "117% above the host's phonon bands", "shares_of_its_kinetic_energy": {"N#1": 0.92, "Ga#2": 0.03, "Ga#3": 0.03, "Ga#4": 0.03}, "isotopes_in_r²SCAN": [{"change": "¹⁵N in place of ¹⁴N at N#1", "wavenumber_cm⁻¹": 601, "shift_cm⁻¹": -19.2}], "by_method_with_64_sites_and_one_k_point_cm⁻¹": {"r²SCAN": 610, "HSE06": 619, "PBEsol": 594, "RPBE": 585}, "methods'_range_as_%_of_their_mean": 5.7}, {"r²SCAN_wavenumber_cm⁻¹": 307, "degeneracy": 1, "lies": "8% above the host's phonon bands", "shares_of_its_kinetic_energy": {"N#1": 0.38, "Ga#2": 0.18, "Ga#4": 0.18, "Ga#3": 0.18}, "moves_for_a_longest_of_1": {"N#1": "-0.58 0.58 0.58", "Ga#2": "0.17 -0.17 0.20", "Ga#3": "-0.20 -0.17 -0.17", "Ga#4": "0.17 0.20 -0.17"}, "changes_of_bonds_with_those_moves": {"N#1–Ga#4": 0.46, "N#1–Ga#3": 0.46, "N#1–Ga#2": 0.46}, "direction_of_N#1's_move": "0° from a ⟨111⟩ direction", "isotopes_in_r²SCAN": [{"change": "¹⁵N in place of ¹⁴N at N#1", "wavenumber_cm⁻¹": 303, "shift_cm⁻¹": -3.7}], "by_method_with_64_sites_and_one_k_point_cm⁻¹": {"r²SCAN": 307, "HSE06": 316, "PBEsol": 300, "RPBE": 303}, "methods'_range_as_%_of_their_mean": 5.3}], "light_atoms_in_r²SCAN": [{"atom": "N#1", "neighbours_Å": {"Ga#4": 1.925, "Ga#3": 1.925, "Ga#2": 1.926}, "principal_axes": [{"axis": "-0.35 0.47 -0.81", "force_constant_eV/Å²": 18.3, "own_wavenumber_cm⁻¹": 596, "quartiles_cm⁻¹": [620, 620, 620]}, {"axis": "0.74 0.67 0.07", "force_constant_eV/Å²": 18.3, "own_wavenumber_cm⁻¹": 595, "quartiles_cm⁻¹": [620, 620, 620]}, {"axis": "0.58 -0.58 -0.58", "force_constant_eV/Å²": 3.29, "own_wavenumber_cm⁻¹": 253, "quartiles_cm⁻¹": [190, 240, 310]}]}], "bonds_by_method_with_64_sites_and_one_k_point_Å": {"mean from N#1 to Ga#4, Ga#3 and Ga#2": {"r²SCAN": 1.927, "HSE06": 1.919, "PBEsol": 1.922, "RPBE": 1.937}}, "host_crystal": {"primitive_cell_Å": ["2.8340 -2.8341 0.0000", "-2.8340 0.0000 -2.8340", "2.8340 2.8341 0.0000"], "supercell_matrices": {"64 sites": [[2, 4, 2], [2, 0, 2], [2, 0, -2]]}}, "run_times": ["r²SCAN relaxation, force constants and local modes, in VASP, in the small cell, on a 2×2×2 k-mesh (63 atoms): 3,097 s on 32 vCPUs (AMD EPYC).", "r²SCAN relaxation and displacements, in VASP, in the small cell (63 atoms): 1,077 s on 16 vCPUs (AMD EPYC).", "HSE06 relaxation and displacements, in VASP, in the small cell (63 atoms): 1,806 s on 32 vCPUs (AMD EPYC).", "PBEsol relaxation and displacements, in VASP, in the small cell (63 atoms): 382 s on 16 vCPUs (AMD EPYC).", "RPBE relaxation and displacements, in VASP, in the small cell (63 atoms): 333 s on 16 vCPUs (AMD EPYC).", "r²SCAN single point at another spin, in VASP, in the small cell (63 atoms): 149 s on 32 vCPUs (AMD EPYC)."]}